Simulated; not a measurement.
{"formula": "La10As3Se7", "space_group": "C2/m", "property": "Bader charges", "method": {"name": "r²SCAN+rVV10, with Bader's analysis of the density", "program": "our DFT code", "known_error": "In our tests on over 100 crystals, our DFT code's and VASP's mean charges of an element differed by 0.01 e in the median, and by about 0.3 e at most, in perchlorates, where our DFT code's match a calculation with all the electrons."}, "notes": ["A Bader charge is not an oxidation state: in a salt it's usually smaller, and in an alloy it also counts how the atoms share the space.", "Our own script averages the atoms' charges, and gives any maximum of the density on a bond between two like atoms of a non-metal or metalloid to those atoms.", "Electrons between the atoms, as in an electride, count as an atom's unless the density has a maximum there."], "values": {"mean_charges_e": {"La": 1.58, "As": -1.82, "Se": -1.48}, "mean_basin_volumes_Å3": {"La": 23.3, "As": 34.9, "Se": 33.1}}, "structure": {"cell": {"a": 7.475, "b": 21.61, "c": 7.482, "beta": 109.47}, "sites": [["La", "4i", 0.2465, 0, 0.7544], ["La", "8j", 0.2501, 0.0998, 0.2497], ["La", "8j", 0.2499, 0.2989, 0.2569], ["As", "2a", 0, 0, 0], ["As", "4h", 0, 0.3008, 0.5], ["Se", "2d", 0, 0.5, 0.5], ["Se", "4g", 0, 0.2, 0], ["Se", "4g", 0, 0.3996, 0], ["Se", "4h", 0, 0.0997, 0.5]], "relaxed_in": "r²SCAN+rVV10", "starting_structure": "a guess, made by putting other elements into another crystal's structure, and relaxing or resizing it with learned potentials"}, "ground_state": {"method": "r²SCAN+rVV10", "program": "our DFT code", "energy_above_hull_meV_per_atom": 1, "magnetic_order": "none"}, "run_times": {"this_property": ["Our DFT code, r²SCAN+rVV10 single point with Bader charges (20 atoms, 192 k-points): 74 s on 16 vCPUs (Intel Xeon)."]}}